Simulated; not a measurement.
{"material": "R-3m NaHoS₂(10-14) on Pbam PbZrO₃(100)", "family": "junctions of semiconductors and insulators", "design": {"substrate": "PbZrO3", "film": "NaHoS2", "fit": 1}, "method": "One abrupt interface between two stoichiometric slabs in vacuum, at 0 K, with the film strained to the substrate. Indices are on the axes of each space group's standard setting. Each crystal was relaxed beforehand in r²SCAN+rVV10 in VASP. The learned potential PET-MAD ranked its faces and endings, and with D3 chose the arrangement, and but for magnetic metals and some other magnets set the film's thinning and inner displacements and each slab's far face, which DFT holds as they are. r²SCAN+rVV10 in our DFT code (PAW, 480 eV, dipole correction) relaxed up to 6 Å on each side of the interface, and the same atoms of each slab alone, for up to three pairs of endings. The values are those of the pair with the highest work of separation less the cost of its two cuts, which is the potential's less what the bare slabs gain in DFT. Band edges are those of the unstrained bulk crystals in HSE06, plus any spin–orbit shift from r²SCAN in VASP, lined up by the atoms' potentials in each slab's middle, and followed to the interface along any field there.", "check_against_measurements": {"summary": "The valence offsets were compared with published measurements on 103 pairs, whatever face was measured, and the conduction offsets on 40, many of them derived from measured gaps. They were 0.91 and 0.93 eV off (root mean square). Half of the valence offsets were within 0.38 eV, but 19 missed by over 1 eV, and the worst by 3.9 eV. Sorted afterwards, those with a face that is said to be made neutral by a partly filled plane, or with a warning of a field, did no better than predicting no change, and those with a gap of over 6 eV were about 1.2 eV off. The work and the dipole are unchecked. About a fifth of the library was added after this comparison: most of its magnets, ordered alloys and semimetals, every crystal of over 24 atoms, and those with Pr, Nd or a noble gas.", "properties": {"valence offset": {"bar": "missed, with a mean error in a change of 0.92 eV, against a bar of 0.35 and 1.76 for predicting no change", "least_change_taken_as_resolved": "0.95 eV"}, "conduction offset": {"bar": "missed, with a mean error in a change of 0.70 eV, against a bar of 0.35 and 1.42 for predicting no change", "least_change_taken_as_resolved": "0.95 eV"}}}, "known_limit": "Where our DFT code holds a lanthanide's 4f shell in the core, it uses pslibrary's PAW files with an added f projector. That projector was set by agreement with VASP, so a repeat in VASP isn't wholly independent.", "warnings": ["The 4f electrons of Ho are held in the core, as for a trivalent atom, by pslibrary's PAW files with an added f projector that was set by agreement with VASP.", "Only those faces of PbZrO₃ that have small cells were tried, so it may have one of lower energy.", "Nothing tests how far the two crystals would react in time, or whether this interface could be grown. Other faces, endings or oxygen contents can give very different values."], "caution": "Some of these results are doubtful; see the notes after them.", "substrate": {"formula": "PbZrO3", "space_group": "Pbam", "lattice_lengths_A": [5.88, 11.804, 8.193], "face": "(100)", "cells_in_the_ending": 1, "outer_planes_before_relaxing": "O₂, Pb₂Zr₂ at 0.4 Å, O₆ at 1.7 Å, O₂ at 1.9 Å (the cut goes through a plane of Pb₃Zr₄O₃, and leaves it partly filled, with Pb₂Zr₂O)", "on_the_relaxed_bare_face": "each element's outermost atom lies at a depth of 0.0 Å for O, 0.6 Å for Zr and 0.8 Å for Pb", "hse06_gap_eV": 3.53, "r2scan_rvv10_gap_without_spin_orbit_coupling_eV": 3.12, "spin_orbit_coupling_included": true, "bare_ionisation_energy_eV": 5.25, "bare_electron_affinity_eV": 1.71}, "film": {"formula": "NaHoS2", "space_group": "R-3m", "lattice_lengths_A": [3.932, 3.932, 19.651], "face": "(10-14)", "cells_in_the_ending": 1, "outer_planes_before_relaxing": "NaHoS₂, NaHoS₂ at 2.9 Å", "on_the_relaxed_bare_face": "each element's outermost atom lies at a depth of 0.0 Å for S, 0.1 Å for Na and 0.3 Å for Ho", "note": "The lattice lengths are the unstrained crystal's, and the bare levels the strained film's.", "hse06_gap_eV": 3.11, "r2scan_rvv10_gap_without_spin_orbit_coupling_eV": 2.61, "spin_orbit_coupling_included": true, "bare_ionisation_energy_eV": 5.79, "bare_electron_affinity_eV": 2.68}, "fit": "3 cells of NaHoS₂(10-14) on 1 of PbZrO₃(100), with [20-2-1] along [001], in 96.7 Å² and 224 atoms; the film is strained by +2.8% and +0.1% in the plane and −0.5% along its normal", "values": {"valence_offset_eV": -0.57, "conduction_offset_eV": -0.99, "work_of_separation_J_per_m2": 0.75, "shortest_distance_across_A": 2.14, "interface_dipole_eV": -0.02, "alignment": "staggered (type II), with the lower conduction edge in NaHoS₂ and the higher valence edge in PbZrO₃"}, "standard_errors": {"work_of_separation_J_per_m2": 0.01, "valence_offset_eV": 0.22, "conduction_offset_eV": 0.22, "interface_dipole_eV": 0.07, "shortest_distance_across_A": 0.01}, "definitions": {"valence_offset_eV": "The film's valence edge less the substrate's.", "conduction_offset_eV": "The film's conduction edge less the substrate's.", "work_of_separation_J_per_m2": "The energy to part the interface into two relaxed slabs, with the film still strained.", "shortest_distance_across_A": "The shortest distance between an atom of the substrate and one of the film.", "interface_dipole_eV": "How far joining raises the film's levels against the substrate's, from where a common vacuum level puts them.", "standard_errors": "Rough allowances for tied endings, a field in a slab, charge in r²SCAN's bands or a semimetal's gap on the k-mesh. They aren't statistical, and leave out the method's own error."}, "search": ["the learned potential PET-MAD, with D3's dispersion, relaxed 32 placings of 2 pairs of endings, and has a work of separation of 0.79 J/m² for this one", "PbZrO₃ ends, before relaxing and in one cell of its face, in O₂, Pb₂Zr₂ at 0.4 Å, O₆ at 1.7 Å, O₂ at 1.9 Å (the cut goes through a plane of Pb₃Zr₄O₃, and leaves it partly filled, with Pb₂Zr₂O)", "NaHoS₂ ends, before relaxing and in one cell of its face, in NaHoS₂, NaHoS₂ at 2.9 Å", "the potential has no spin, and was given Y in place of Ho"], "other_endings": ["in the same DFT with PbZrO₃ ending in PbO₂, PbZr₂ at 0.4 Å, O₆ at 1.7 Å, O₂ at 1.9 Å (the cut goes through a plane of Pb₂Zr₄O₂, and leaves it partly filled, with PbZr₂O₂), which ranks 0.01 J/m² behind: valence offset −0.13 eV, conduction offset −0.56 eV, dipole +0.11 eV and work of separation 0.74 J/m², with a bare ionisation energy of 5.54 eV for PbZrO₃ and Ho–O nearest across (its joined cell's furthest atom, of O, moved 0.73 Å)", "another pair of endings ties with the first, in this ranking or in the potential's alone, so its values could have come first"], "bonding": "shortest distance across 2.14 Å (Ho–O, the film's atom first); contacts within 1.17 times their covalent radii and 0.7 Å of both atoms' shortest: Ho–O 1.0 per nm² at 2.14 Å, Na–O 1.0 per nm² at 2.29 Å, S–Zr 2.1 per nm² at 2.88–2.99 Å, Na–Pb 1.0 per nm² at 3.26 Å, Ho–Pb 1.0 per nm² at 3.41 Å", "structure": {"cell_A": [[8.193, 0.0, 0.0], [0.0, 11.804, 0.0], [0.0, 0.0, 53.76]], "symbols": "O O Zr Zr Pb Pb O O O O O O O O O Pb Pb O Zr Zr Zr Zr O Pb Pb O O O O O O O O O O Pb Pb O Zr Zr Zr Zr O Pb Pb O O O O O O O O O O Pb Pb O Zr Zr Zr Zr O Pb Pb O O O O O O O O O O Pb Pb O Zr Zr Zr Zr O Pb Pb O O O O O O O O O O Pb Pb O Zr Zr Zr Zr O Pb Pb O O O O O O O O O O Pb Pb O Zr Zr Zr Zr O Pb Pb O O O O O O O O O Pb Pb Zr Zr O O S Na Ho S S Na Ho S S Na Ho S S Na Ho S S Na Ho S S Na Ho S S Na Ho S S Na Ho S S Na Ho S S Na Ho S S Na Ho S S Na Ho S S Na Ho S S Na Ho S S Na Ho S S Na Ho S S Na Ho S S Na Ho S S Na Ho S S Na Ho S S Na Ho S", "substrate_atoms": 140, "positions_from_the_learned_potential_A": [[0.01, 1.43, 6.69], [4.1, 1.38, 6.75], [2.07, 1.3, 7.31], [6.13, 1.26, 7.29], [8.16, 4.05, 7.45], [4.18, 4.57, 7.51], [1.9, 2.95, 8.32], [6.3, 2.93, 8.27], [5.84, 5.67, 8.47], [2.52, 5.72, 8.49], [6.1, 11.78, 8.67], [2.06, 11.71, 8.58], [6.6, 8.8, 8.77], [1.73, 8.58, 9.0], [0.02, 4.57, 9.67], [3.66, 7.38, 9.64], [8.13, 7.49, 8.15], [4.12, 3.99, 9.89], [6.16, 10.19, 10.05], [1.99, 10.26, 10.08], [6.13, 4.52, 10.14], [2.07, 4.44, 10.11], [4.07, 9.98, 10.23], [8.17, 1.46, 10.39], [4.15, 1.39, 10.43], [8.19, 10.74, 10.5], [6.38, 2.8, 11.34], [1.81, 2.85, 11.39], [2.43, 0.03, 11.54], [5.75, 0.02, 11.56], [2.3, 5.98, 11.43], [5.98, 5.85, 11.6], [1.86, 9.05, 11.84], [6.35, 9.03, 11.8], [0.0, 1.11, 12.73], [4.1, 10.35, 12.74], [0.0, 10.28, 12.78], [4.1, 1.86, 12.87], [2.05, 7.37, 12.97], [6.14, 7.37, 12.97], [2.05, 1.47, 13.07], [6.14, 1.47, 13.07], [4.1, 7.76, 13.17], [0.0, 4.38, 13.26], [4.1, 4.45, 13.3], [0.0, 7.01, 13.32], [1.79, 3.09, 14.31], [6.41, 3.09, 14.31], [5.75, 5.9, 14.49], [2.44, 5.9, 14.49], [5.96, 0.0, 14.49], [2.23, 0.0, 14.49], [6.41, 8.72, 14.67], [1.79, 8.72, 14.67], [0.0, 4.79, 15.67], [4.1, 7.35, 15.68], [0.0, 7.42, 15.72], [4.1, 4.04, 15.81], [6.14, 10.34, 15.91], [2.05, 10.34, 15.91], [6.14, 4.43, 16.01], [2.05, 4.43, 16.01], [4.1, 9.95, 16.11], [0.0, 1.52, 16.2], [4.1, 1.45, 16.24], [0.0, 10.69, 16.26], [6.41, 2.82, 17.25], [1.79, 2.82, 17.25], [2.44, 0.0, 17.43], [5.75, 0.0, 17.43], [2.23, 5.9, 17.43], [5.96, 5.9, 17.43], [1.79, 8.99, 17.61], [6.41, 8.99, 17.61], [0.0, 1.11, 18.61], [4.1, 10.35, 18.62], [0.0, 10.28, 18.66], [4.1, 1.86, 18.75], [2.05, 7.37, 18.85], [6.14, 7.37, 18.85], [2.05, 1.47, 18.95], [6.14, 1.47, 18.95], [4.1, 7.76, 19.05], [0.0, 4.38, 19.14], [4.1, 4.45, 19.18], [0.0, 7.01, 19.2], [1.79, 3.09, 20.19], [6.41, 3.09, 20.19], [5.75, 5.9, 20.37], [2.44, 5.9, 20.37], [5.96, 0.0, 20.37], [2.23, 0.0, 20.37], [6.41, 8.72, 20.55], [1.79, 8.72, 20.55], [0.0, 4.79, 21.55], [4.1, 7.35, 21.56], [0.0, 7.42, 21.6], [4.1, 4.04, 21.69], [6.14, 10.34, 21.79], [2.05, 10.34, 21.79], [6.14, 4.43, 21.89], [2.05, 4.43, 21.89], [4.1, 9.95, 21.99], [8.16, 1.52, 22.07], [4.07, 1.5, 22.18], [0.0, 10.69, 22.1], [6.34, 2.79, 23.1], [1.88, 2.74, 23.03], [2.42, 11.76, 23.34], [5.78, 11.77, 23.33], [2.32, 5.82, 23.42], [5.94, 5.96, 23.23], [1.79, 8.95, 23.45], [6.39, 9.0, 23.5], [8.18, 1.08, 24.37], [4.15, 10.43, 24.43], [8.15, 10.33, 24.47], [4.07, 1.8, 24.67], [2.06, 7.38, 24.73], [6.13, 7.28, 24.7], [1.98, 1.53, 24.81], [6.16, 1.6, 24.85], [4.11, 7.83, 24.97], [8.13, 4.37, 26.67], [3.62, 4.44, 25.24], [0.01, 7.18, 25.09], [1.71, 3.22, 25.88], [6.65, 2.93, 26.19], [5.85, 6.1, 26.34], [2.49, 6.09, 26.34], [6.1, 0.0, 26.24], [2.04, 0.08, 26.31], [6.35, 8.86, 26.52], [1.82, 8.86, 26.48], [4.19, 7.28, 27.3], [8.16, 7.68, 27.33], [6.09, 10.5, 27.59], [2.09, 10.49, 27.59], [4.09, 10.25, 28.01], [8.17, 10.18, 28.17], [2.47, 4.11, 47.07], [0.3, 6.08, 46.96], [4.26, 6.08, 46.8], [6.21, 4.11, 46.9], [4.45, 2.14, 44.16], [2.25, 4.11, 44.18], [6.39, 4.11, 44.17], [0.09, 6.08, 44.09], [6.44, 4.1, 41.42], [4.27, 6.08, 41.35], [0.17, 6.08, 41.35], [2.09, 4.13, 41.29], [0.25, 2.13, 38.63], [6.26, 4.11, 38.56], [2.17, 4.12, 38.56], [4.09, 6.1, 38.5], [2.24, 4.1, 35.84], [0.06, 6.08, 35.78], [4.16, 6.08, 35.78], [6.08, 4.13, 35.71], [4.25, 2.15, 33.0], [2.09, 4.1, 32.94], [6.15, 4.11, 32.96], [8.09, 6.08, 32.95], [6.32, 4.13, 30.19], [3.99, 6.01, 30.29], [0.04, 2.16, 30.24], [1.83, 4.11, 29.97], [2.47, 0.18, 47.07], [0.3, 2.14, 46.96], [4.26, 2.14, 46.8], [6.21, 0.18, 46.9], [4.45, 10.01, 44.16], [2.25, 0.18, 44.18], [6.39, 0.17, 44.17], [0.09, 2.14, 44.09], [6.44, 0.16, 41.42], [4.27, 2.15, 41.35], [0.17, 2.15, 41.35], [2.09, 0.2, 41.29], [0.25, 10.0, 38.63], [6.26, 0.18, 38.56], [2.17, 0.18, 38.56], [4.09, 2.16, 38.5], [2.24, 0.16, 35.84], [0.06, 2.15, 35.78], [4.16, 2.15, 35.78], [6.08, 0.2, 35.71], [4.25, 10.02, 33.05], [2.09, 0.18, 32.96], [6.14, 0.18, 32.98], [8.09, 2.13, 32.88], [6.26, 0.17, 30.13], [4.04, 2.17, 30.02], [0.06, 10.01, 30.34], [1.92, 0.18, 30.0], [2.47, 8.05, 47.07], [0.3, 10.01, 46.96], [4.26, 10.01, 46.8], [6.21, 8.05, 46.9], [4.45, 6.08, 44.16], [2.25, 8.05, 44.18], [6.39, 8.04, 44.17], [0.09, 10.01, 44.09], [6.44, 8.03, 41.42], [4.27, 10.02, 41.35], [0.17, 10.02, 41.35], [2.09, 8.07, 41.29], [0.25, 6.06, 38.63], [6.26, 8.05, 38.56], [2.17, 8.05, 38.56], [4.09, 10.03, 38.5], [2.24, 8.03, 35.84], [0.06, 10.02, 35.78], [4.16, 10.02, 35.78], [6.08, 8.07, 35.71], [4.26, 6.08, 33.04], [2.07, 8.06, 32.99], [6.16, 8.06, 32.99], [8.06, 10.05, 33.04], [6.29, 8.07, 30.24], [4.04, 9.97, 30.3], [0.06, 6.09, 30.32], [1.92, 8.07, 30.12]], "relaxed_positions_A": [[0.01, 1.43, 6.69], [4.1, 1.38, 6.75], [2.07, 1.3, 7.31], [6.13, 1.26, 7.29], [8.16, 4.05, 7.45], [4.18, 4.57, 7.51], [1.9, 2.95, 8.32], [6.3, 2.93, 8.27], [5.84, 5.67, 8.47], [2.52, 5.72, 8.49], [6.1, 11.78, 8.67], [2.06, 11.71, 8.58], [6.6, 8.8, 8.77], [1.73, 8.58, 9.0], [0.02, 4.57, 9.67], [3.66, 7.38, 9.64], [8.13, 7.49, 8.15], [4.12, 3.99, 9.89], [6.16, 10.19, 10.05], [1.99, 10.26, 10.08], [6.13, 4.52, 10.14], [2.07, 4.44, 10.11], [4.07, 9.98, 10.23], [8.17, 1.46, 10.39], [4.15, 1.39, 10.43], [8.19, 10.74, 10.5], [6.38, 2.8, 11.34], [1.81, 2.85, 11.39], [2.43, 0.03, 11.54], [5.75, 0.02, 11.56], [2.3, 5.98, 11.43], [5.98, 5.85, 11.6], [1.86, 9.05, 11.84], [6.35, 9.03, 11.8], [0.0, 1.11, 12.73], [4.1, 10.35, 12.74], [0.0, 10.28, 12.78], [4.1, 1.86, 12.87], [2.05, 7.37, 12.97], [6.14, 7.37, 12.97], [2.05, 1.47, 13.07], [6.14, 1.47, 13.07], [4.1, 7.76, 13.17], [0.0, 4.38, 13.26], [4.1, 4.45, 13.3], [0.0, 7.01, 13.32], [1.79, 3.09, 14.31], [6.41, 3.09, 14.31], [5.75, 5.9, 14.49], [2.44, 5.9, 14.49], [5.96, 0.0, 14.49], [2.23, 0.0, 14.49], [6.41, 8.72, 14.67], [1.79, 8.72, 14.67], [0.0, 4.79, 15.67], [4.1, 7.35, 15.68], [0.0, 7.42, 15.72], [4.1, 4.04, 15.81], [6.14, 10.34, 15.91], [2.05, 10.34, 15.91], [6.14, 4.43, 16.01], [2.05, 4.43, 16.01], [4.1, 9.95, 16.11], [0.0, 1.52, 16.2], [4.1, 1.45, 16.24], [0.0, 10.69, 16.26], [6.41, 2.82, 17.25], [1.79, 2.82, 17.25], [2.44, 0.0, 17.43], [5.75, 0.0, 17.43], [2.23, 5.9, 17.43], [5.96, 5.9, 17.43], [1.79, 8.99, 17.61], [6.41, 8.99, 17.61], [0.0, 1.11, 18.61], [4.1, 10.35, 18.62], [0.0, 10.28, 18.66], [4.1, 1.86, 18.75], [2.05, 7.37, 18.85], [6.14, 7.37, 18.85], [2.05, 1.47, 18.95], [6.14, 1.47, 18.95], [4.1, 7.76, 19.05], [0.0, 4.38, 19.14], [4.1, 4.45, 19.18], [0.0, 7.01, 19.2], [1.79, 3.09, 20.19], [6.41, 3.09, 20.19], [5.75, 5.9, 20.37], [2.44, 5.9, 20.37], [5.96, 0.0, 20.37], [2.23, 0.0, 20.37], [6.41, 8.72, 20.55], [1.79, 8.72, 20.55], [0.0, 4.79, 21.55], [4.1, 7.35, 21.56], [0.0, 7.42, 21.6], [4.1, 4.04, 21.69], [6.14, 10.34, 21.79], [2.05, 10.34, 21.79], [6.14, 4.43, 21.89], [2.05, 4.43, 21.89], [4.1, 9.95, 21.99], [8.17, 1.52, 22.04], [4.08, 1.5, 22.16], [0.0, 10.68, 22.12], [6.35, 2.79, 23.09], [1.88, 2.74, 23.02], [2.43, 11.76, 23.34], [5.77, 11.77, 23.34], [2.33, 5.81, 23.44], [5.93, 5.96, 23.24], [1.81, 8.95, 23.47], [6.38, 9.0, 23.52], [8.18, 1.06, 24.36], [4.15, 10.42, 24.42], [8.15, 10.34, 24.47], [4.08, 1.81, 24.66], [2.06, 7.37, 24.72], [6.13, 7.29, 24.69], [1.98, 1.52, 24.79], [6.17, 1.6, 24.83], [4.11, 7.82, 24.99], [8.14, 4.36, 26.65], [3.62, 4.44, 25.21], [0.01, 7.2, 25.11], [1.72, 3.23, 25.85], [6.68, 2.91, 26.2], [5.87, 6.13, 26.36], [2.48, 6.1, 26.35], [6.09, 0.01, 26.23], [2.04, 0.09, 26.32], [6.34, 8.87, 26.54], [1.81, 8.87, 26.51], [4.18, 7.29, 27.29], [8.14, 7.66, 27.32], [6.08, 10.52, 27.59], [2.09, 10.5, 27.59], [4.09, 10.28, 28.05], [8.16, 10.2, 28.21], [2.49, 4.1, 47.07], [0.33, 6.07, 46.96], [4.29, 6.07, 46.8], [6.23, 4.1, 46.9], [4.47, 2.13, 44.16], [2.28, 4.1, 44.18], [6.41, 4.1, 44.18], [0.12, 6.06, 44.09], [6.47, 4.08, 41.42], [4.29, 6.07, 41.35], [0.2, 6.07, 41.35], [2.12, 4.12, 41.29], [0.27, 2.12, 38.63], [6.29, 4.1, 38.57], [2.19, 4.1, 38.57], [4.11, 6.09, 38.5], [2.27, 4.08, 35.84], [0.09, 6.07, 35.78], [4.19, 6.07, 35.78], [6.11, 4.12, 35.71], [4.27, 2.14, 33.04], [2.1, 4.09, 32.94], [6.15, 4.1, 32.97], [8.08, 6.07, 32.97], [6.33, 4.12, 30.24], [4.0, 6.02, 30.29], [0.03, 2.16, 30.29], [1.82, 4.1, 30.05], [2.49, 0.17, 47.07], [0.33, 2.13, 46.96], [4.29, 2.13, 46.8], [6.23, 0.17, 46.9], [4.47, 10.0, 44.16], [2.28, 0.17, 44.18], [6.41, 0.16, 44.18], [0.12, 2.13, 44.09], [6.47, 0.15, 41.42], [4.29, 2.14, 41.35], [0.2, 2.14, 41.35], [2.12, 0.19, 41.29], [0.27, 9.99, 38.63], [6.29, 0.17, 38.57], [2.19, 0.17, 38.57], [4.11, 2.15, 38.5], [2.27, 0.15, 35.84], [0.09, 2.14, 35.78], [4.19, 2.14, 35.78], [6.11, 0.19, 35.71], [4.27, 10.01, 33.08], [2.1, 0.17, 32.96], [6.14, 0.16, 32.98], [8.07, 2.12, 32.9], [6.27, 0.17, 30.19], [4.04, 2.15, 29.99], [0.06, 10.0, 30.34], [1.9, 0.18, 30.05], [2.49, 8.04, 47.07], [0.33, 10.0, 46.96], [4.29, 10.0, 46.8], [6.23, 8.04, 46.9], [4.47, 6.07, 44.16], [2.28, 8.04, 44.18], [6.41, 8.03, 44.18], [0.12, 10.0, 44.09], [6.47, 8.02, 41.42], [4.29, 10.01, 41.35], [0.2, 10.01, 41.35], [2.12, 8.06, 41.29], [0.27, 6.05, 38.63], [6.29, 8.04, 38.57], [2.19, 8.04, 38.57], [4.11, 10.02, 38.5], [2.27, 8.02, 35.84], [0.09, 10.01, 35.78], [4.19, 10.01, 35.78], [6.11, 8.06, 35.71], [4.28, 6.07, 33.07], [2.08, 8.06, 33.01], [6.18, 8.06, 33.0], [8.05, 10.04, 33.05], [6.3, 8.05, 30.3], [4.04, 9.95, 30.31], [0.06, 6.08, 30.34], [1.89, 8.05, 30.2]], "largest_force_eV_per_A": 0.073}, "notes_on_the_results": {"warnings": ["PbZrO₃'s bare levels, and so the dipole, are those of its partly filled plane, and may be far from a real surface's. So may the line-up, where the crystals hardly bond.", "The joined cell has rearranged, moving an atom of Pb in PbZrO₃ by 1.6 Å, and another search could end elsewhere.", "Alone, the slab of PbZrO₃ has rearranged, moving an atom of Pb by 1.6 Å, much as in the joined cell. Its bare levels are that slab's, and the work is measured against it."]}, "run_times": ["structure search with the learned potential PET-MAD and D3 (224 atoms): 1,058 s on 16 vCPUs (AMD EPYC).", "r²SCAN+rVV10 potentials and edges of a bulk crystal in our DFT code, 2 runs (4 to 40 atoms): 4 to 16 s each on 16 vCPUs (AMD EPYC, Intel Xeon).", "HSE06 band edges of a bulk crystal in our DFT code (40 atoms): 50 s on 60 vCPUs (AMD EPYC).", "HSE06 band edges of a bulk crystal in our DFT code (4 atoms): 23 s on 16 vCPUs (Intel Xeon).", "r²SCAN+rVV10 relaxation of a slab in our DFT code, 5 runs (84 to 224 atoms): 104 to 1,542 s each on 16 vCPUs (AMD EPYC, Intel Xeon).", "r²SCAN+rVV10 single point of a slab in our DFT code, 5 runs (84 to 224 atoms): 66 to 354 s each on 16 vCPUs (AMD EPYC, Intel Xeon)."]}